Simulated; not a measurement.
{"formula": "Sc4PtAu3", "space_group": "Pmm2", "property": "plasma frequency and Fermi velocity", "method": {"name": "r²SCAN", "program": "The DFT code and BoltzTraP2 26.3.1", "known_error": "In our tests on 28 metals, its plasma frequencies missed the measured ones by 13% in the median and were mostly too high, most of all in the magnets Fe and FeSn, at 1.7 and 2.6 times the measured."}, "notes": ["BoltzTraP2 interpolated the bands from 240 irreducible k-points. The sums over the Fermi surface are at 300 K, without spin–orbit coupling. The plasma frequency is Drude's, unscreened. All electrons are taken to have one mean free path λ, which isn't calculated. Correlations that make electrons heavier are left out."], "caution": "The crystal's structure or ground state is in some doubt; see the notes after the results.", "values": {"plasma_frequency_eV": 3.77, "rms_fermi_velocity_1e5_m_per_s": 3.78, "resistivity_times_mean_free_path_1e-16_ohm_m2": 14.1, "lowest_plasma_frequency_eV": 3.16, "highest_plasma_frequency_eV": 4.17, "resistivity_times_mean_free_path_along_best_axis_1e-16_ohm_m2": 12.3, "resistivity_times_mean_free_path_along_worst_axis_1e-16_ohm_m2": 18.1}, "structure": {"cell": {"a": 3.4, "b": 4.468, "c": 10.328}, "sites": [["Sc", "1a", 0, 0, 0], ["Sc", "1b", 0, 0.5, 0.2931], ["Sc", "1c", 0.5, 0, 0.5177], ["Sc", "1d", 0.5, 0.5, 0.7897], ["Pt", "1a", 0, 0, 0.7393], ["Au", "1b", 0, 0.5, 0.5617], ["Au", "1c", 0.5, 0, 0.2404], ["Au", "1d", 0.5, 0.5, 0.0618]], "relaxed_in": "r²SCAN", "starting_structure": "a guess, made by putting other elements into another crystal's structure, and relaxing or resizing it with learned potentials"}, "ground_state": {"method": "r²SCAN", "program": "dft", "energy_above_hull_meV_per_atom": 4, "magnetic_order": "none"}, "notes_on_the_results": {"notes": ["The plasma frequency is 4.17 eV along a, 3.92 along b and 3.16 along c, with a root mean square of 3.77. On their own k-mesh, these sums have 0.75 states per eV and atom at the Fermi level.", "The resistivity times λ is 12.3 × 10⁻¹⁶ Ω m² along b, 13.1 along a and 18.1 along c, with a harmonic mean of 14.1.", "The remaining notes are on the crystal's structure and ground state.", "Learned potentials relaxed some other structures of this formula and put them higher, and DFT didn't calculate them, so one may still be lower."]}, "run_times": {"this_property": ["r²SCAN single point with band energies (8 atoms, 288 k-points, bands at 100 k-points): 30 s on 4 vCPUs (AMD EPYC).", "r²SCAN single point with band energies, 2 runs (8 atoms, 288 k-points): 15 s (bands at 240 k-points) and 19 s (bands at 320 k-points) on 16 vCPUs (AMD EPYC).", "BoltzTraP2, band interpolation and Boltzmann transport, 2 runs (8 atoms, 8 bands): 3 s (240 irreducible k-points) and 5 s (100 irreducible k-points) on 4 vCPUs (AMD EPYC).", "Together these used 12 vCPU-minutes."]}}